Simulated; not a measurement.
{"reaction": "TaH(CH3O)4 + BH3 → TaH2(CH3O)3 + BH2OCH3", "what": "Exchange of ligands in the gas: CH3O on Ta changes places with H on the B of BH3.", "about": "One reaction of two uncharged molecules in the gas. The first is a precursor for atomic layer or chemical vapour deposition, a fragment of one or the product of its earlier exchanges, and the other a co-reactant, etchant, by-product or radical that it may meet. Such reactions run where doses overlap, and are only analogues of those on a surface. The reaction was listed by rule, so the same pair may react faster in another way, and its molecules may never have been made. Each is taken as a monomer, though some, such as BH3 and many of Al's, dimerise. Formulas show which atoms are joined, and no multiple bonds.", "method": {"program": "PySCF 2.15.1, in Gaussian basis sets with density fitting. Elements beyond Kr have scalar-relativistic core potentials, and lighter ones no relativity.", "search": "The learned potential OrbMol-v2 searched each molecule's shapes, conformers and spins. It sought the path from random guesses with the bonds half made, and by drawing the free molecules together, and followed each saddle down on both sides. Isomers of one complex are taken to interconvert freely.", "structures": "The lowest few forms of each molecule and the lowest path's saddles were relaxed in ωB97X-D3(BJ), in def2-TZVP with def2-SVP on C and H. So were that path's intermediates, and the reactants' complex and the deepest one where the potential binds them by over 34 kJ/mol, in one whole spin. That functional also gave the harmonic vibrations (by finite differences), the dipoles, the Mayer bond orders and the Hirshfeld charges, whose free atoms are spherical, spin-restricted Hartree–Fock ones.", "energies": "Single points on those structures in def2-TZVPD, with no counterpoise correction. ωB97M-V is the main method, and each molecule has the spin that is lowest in it. Open shells are unrestricted, and so is a singlet saddle, pair's complex or molecule with a partly filled d shell, where ωB97X-D3(BJ) finds that lower. Those states were tested for stability only in that functional, from which the others start. The d⁰ molecules of Cr, Ru and Os were tested too, unless a doubt says otherwise, but are taken as open shells only where all four functionals prefer that by 8 kJ/mol or more, since exact exchange favours it. Other singlet molecules are restricted and untested. r²SCAN has no exact exchange, and usually puts barriers too low. Spin–orbit coupling is left out, but for the levels of free O, OH and halogen atoms, which are from separate first-order PBE0 runs in our DFT code.", "thermal_terms": "Ideal gases at 1 bar, of rigid rotors with unscaled harmonic vibrations, each in one conformer. The entropy of modes under about 100 cm⁻¹ is damped by Grimme's formula. All the methods share these terms.", "rates": "Transition-state theory from the free reactants over each saddle, with Eckart's tunnelling. That is in series with their meeting, as hard spheres 5 Å across, and with the products' parting, by detailed balance with such a meeting (or for a single product, with its falling apart at kT/h). They're forward rates, in the limit of high pressure, with any complex in a steady state. An error of 10 kJ/mol changes one eightfold at 300 °C. The shared entropies' error can be tenfold too, and isn't in the spread."}, "known_errors": ["Against measurements on small molecules, ωB97M-V missed three of our five marks. Its reaction enthalpies are off by 7 kJ/mol on average (8%) in 27 cases with no transition metal, which passed, and by 20 (24%) in 14 with one, which missed. Its 16 rates of abstraction are off threefold on average, which passed. Its 12 other rates are off twentyfold, and their changes between like cases by 106%, which missed. The worst are its only two of transition metals: Ti(NMe2)4 with NH3 is ten million times too slow, for no known reason, and Fe(CO)4 with H2, which changes spin, 20,000 times too fast. Its 20 activation energies are off by 7 kJ/mol (42%), which missed. In that order CCSD(T), which lacks that Ti case, is off by 6%, 16%, elevenfold, eightfold and 21%. Four more cases have no calculated rate. Nearly all the rates are of silanes and germanes, and none is of Mo, W, Ru, Rh or Ir, nor of an exchange between centres, a silylation, an addition to an oxo or a transfer of O.", "In 47 random cases with a rate, most of them small, a separate search from other random starts gave one over ten times higher in 1 (2%), by 300,000 times, and over ten times lower in 2.", "DFT refines only the potential's lowest saddle for a stage, unless that fails. "], "molecules": {"TaH(CH3O)4": {"spin": "singlet", "reacting_bonds": ["Ta–O 1.91 Å, order 1.06"], "charges_e": ["Ta +0.78"], "dipole_D": 1.76, "symmetry_number": 1}, "BH3": {"spin": "singlet", "reacting_bonds": ["B–H 1.20 Å, order 0.98"], "charges_e": ["B +0.18"], "dipole_D": 0.0, "symmetry_number": 6}, "TaH2(CH3O)3": {"spin": "singlet", "reacting_bonds": ["Ta–H 1.79 Å, order 0.98"], "charges_e": ["Ta +0.70"], "dipole_D": 1.47, "symmetry_number": 1}, "BH2OCH3": {"spin": "singlet", "reacting_bonds": ["B–O 1.34 Å, order 1.38"], "charges_e": ["B +0.19"], "dipole_D": 1.76, "symmetry_number": 1}}, "reaction_enthalpy_at_298_K_kJ_mol": {"ωB97M-V": -7.6, "PW6B95-D3(BJ)": -10.8, "PBE0-D3(BJ)": -10.6, "r²SCAN-D4": -4.5, "range": "6.3 kJ/mol, 75% of their mean size", "signs": "agree"}, "of_which_zero_point_kJ_mol": 7.4, "reaction_entropy_at_298_K_J_mol_K": 26.1, "ωB97M-V_reaction_free_energy_at_1_bar_kJ_mol": {"100 °C": -17.8, "200 °C": -20.9, "300 °C": -24.1, "400 °C": -27.2}, "paths": [{"whole_spin": "singlet", "tries": 100, "path": "The lowest found. A lower one may exist.", "stages": [{"no_barrier": "On the potential the free reactants can fall together into an intermediate with both the old and the new bonds with no barrier. ωB97X-D3(BJ) single points at 24 places on that approach, from +3 to -151 kJ/mol over those molecules in their lowest spins, show none over 4 kJ/mol, though one between two of them wouldn't show, and that functional and basis tend to bind more than ωB97M-V does."}, {"no_barrier": "On the potential the free products can fall together into an intermediate with both the old and the new bonds with no barrier. ωB97X-D3(BJ) single points at 23 places on that approach, from +3 to -148 kJ/mol over those molecules in their lowest spins, show none over 4 kJ/mol, though one between two of them wouldn't show, and that functional and basis tend to bind more than ωB97M-V does."}], "lowest_complexes_found": [{"what": "the reactants' complex", "enthalpy_over_the_free_reactants_at_298_K_kJ_mol": {"ωB97M-V": -158.0, "PW6B95-D3(BJ)": -171.0, "PBE0-D3(BJ)": -174.1, "r²SCAN-D4": -176.2, "range": "18.2 kJ/mol, 11% of their mean size", "signs": "agree"}, "entropy_at_298_K_J_mol_K": -161.9, "parting": ["Ta–O 1.89 Å, order 1.15", "B–H 1.27 Å, order 0.64"], "forming": ["Ta–H 2.04 Å, order 0.29", "B–O 2.92 Å, order 0.00"], "other_bonds_between_the_two": ["Ta–B 2.50 Å, order 0.40", "H–B 1.27 Å, order 0.64"], "charge_on_the_first_reactants_atoms_e": 0.29}, {"what": "an intermediate with both the old and the new bonds", "enthalpy_over_the_free_reactants_at_298_K_kJ_mol": {"ωB97M-V": -130.4, "PW6B95-D3(BJ)": -137.4, "PBE0-D3(BJ)": -138.6, "r²SCAN-D4": -136.0, "range": "8.2 kJ/mol, 6% of their mean size", "signs": "agree"}, "entropy_at_298_K_J_mol_K": -166.1, "parting": ["Ta–O 2.10 Å, order 0.54", "B–H 1.28 Å, order 0.66"], "forming": ["Ta–H 2.04 Å, order 0.31", "B–O 1.53 Å, order 0.64"], "other_bonds_between_the_two": ["Ta–B 2.62 Å, order 0.20"], "charge_on_the_first_reactants_atoms_e": 0.25}]}], "rates": {"no_saddle": "The methods enter only by the reaction's free energy, so their agreement says nothing of the rate's error.", "°C": [100, 200, 300, 400], "log10_rate_constant_cm3_per_molecule_and_s": {"hard spheres": [-9.2, -9.2, -9.1, -9.1]}, "ωB97M-V_log10_chance_per_collision": [0.0, 0.0, 0.0, 0.0], "ωB97M-V_limited_at_300_°C_by": "the reactants' meeting, so this is only a ceiling, and the need to line up can make the real rate far lower"}, "doubts": ["Some of these results are doubtful; see the notes after them."], "notes_on_the_results": {"doubts": ["At 100 °C and 1 bar a complex's free energy in ωB97M-V is 80 kJ/mol under both the free reactants' and the products'. So once collisions have cooled it the pair can be held there, and the products may come far more slowly than this rate, which counts only free reactants."]}, "run_times": ["search over shapes, conformers and spins, with the learned potential OrbMol-v2, 4 runs (4 to 22 atoms): 12 to 107 s each on 4 vCPUs (AMD EPYC, Intel Xeon).", "ωB97X-D3(BJ) relaxations and vibrations, and single points in four functionals, in PySCF, 3 runs (18 to 22 atoms): 1,054 to 2,447 s each on 8 vCPUs (AMD EPYC, Intel Xeon).", "ωB97X-D3(BJ) relaxations and vibrations, and single points in four functionals, in PySCF, 2 runs (4 to 8 atoms): 14 to 82 s each on 4 vCPUs (AMD EPYC).", "search for a reaction's path, with the learned potential OrbMol-v2 (26 atoms): 1,237 s on 16 vCPUs (AMD EPYC).", "ωB97X-D3(BJ) single points along a path, in PySCF, 2 runs (26 atoms): 408 to 525 s each on 16 vCPUs (AMD EPYC).", "ωB97X-D3(BJ) relaxation of a complex, its vibrations, and single points in four functionals, in PySCF, 2 runs (26 atoms): 1,814 to 4,664 s each on 16 vCPUs (AMD EPYC).", "search for forms with the ligands in other places, with the learned potential OrbMol-v2 (18 atoms): 74 s on 4 vCPUs (AMD EPYC)."]}